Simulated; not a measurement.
{"material": "P2/c ScNbO₄(110) on Fd-3m Ca₂Ta₂O₇(110)", "family": "junctions of semiconductors and insulators", "design": {"substrate": "Ca2Ta2O7", "film": "ScNbO4", "fit": 1}, "method": "One abrupt interface between two stoichiometric slabs in vacuum, at 0 K, with the film strained to the substrate. Indices are on the axes of each space group's standard setting. Each crystal was relaxed beforehand in r²SCAN+rVV10 in VASP. The learned potential PET-MAD ranked its faces and endings, and with D3 chose the arrangement, and but for magnetic metals and some other magnets set the film's thinning and inner displacements and each slab's far face, which DFT holds as they are. r²SCAN+rVV10 in our DFT code (PAW, 480 eV, dipole correction) relaxed up to 6 Å on each side of the interface, and the same atoms of each slab alone, for up to three pairs of endings. The values are those of the pair with the highest work of separation less the cost of its two cuts, which is the potential's less what the bare slabs gain in DFT. Band edges are those of the unstrained bulk crystals in HSE06, plus any spin–orbit shift from r²SCAN in VASP, lined up by the atoms' potentials in each slab's middle, and followed to the interface along any field there.", "check_against_measurements": {"summary": "The valence offsets were compared with published measurements on 103 pairs, whatever face was measured, and the conduction offsets on 40, many of them derived from measured gaps. They were 0.91 and 0.93 eV off (root mean square). Half of the valence offsets were within 0.38 eV, but 19 missed by over 1 eV, and the worst by 3.9 eV. Sorted afterwards, those with a face that is said to be made neutral by a partly filled plane, or with a warning of a field, did no better than predicting no change, and those with a gap of over 6 eV were about 1.2 eV off. The work and the dipole are unchecked. About a fifth of the library was added after this comparison: most of its magnets, ordered alloys and semimetals, every crystal of over 24 atoms, and those with Pr, Nd or a noble gas.", "properties": {"valence offset": {"bar": "missed, with a mean error in a change of 0.92 eV, against a bar of 0.35 and 1.76 for predicting no change", "least_change_taken_as_resolved": "0.95 eV"}, "conduction offset": {"bar": "missed, with a mean error in a change of 0.70 eV, against a bar of 0.35 and 1.42 for predicting no change", "least_change_taken_as_resolved": "0.95 eV"}}}, "known_limit": "Our DFT code often warns that a k-mesh, which is shifted off Γ, lacks the crystal's symmetry. For 107 bulk crystals with that warning, the HSE06 gaps were within 0.1 eV of VASP's. Its effect on the slabs is untested.", "warnings": ["Nothing tests how far the two crystals would react in time, or whether this interface could be grown. Other faces, endings or oxygen contents can give very different values."], "caution": "Some of these results are doubtful; see the notes after them.", "substrate": {"formula": "Ca2Ta2O7", "space_group": "Fd-3m", "lattice_lengths_A": [10.412, 10.412, 10.412], "face": "(110)", "cells_in_the_ending": 1, "outer_planes_before_relaxing": "O₂, CaTa at 0.4 Å, O₂ at 0.8 Å, Ca₂Ta₂O₆ at 2.3 Å (the cut goes through a plane of O₄, and leaves it partly filled, with O₂)", "on_the_relaxed_bare_face": "each element's outermost atom lies at a depth of 0.0 Å for O, 0.5 Å for Ca and 0.5 Å for Ta", "hse06_gap_eV": 3.71, "r2scan_rvv10_gap_without_spin_orbit_coupling_eV": 2.78, "spin_orbit_coupling_included": true, "bare_ionisation_energy_eV": 6.14, "bare_electron_affinity_eV": 2.43}, "film": {"formula": "ScNbO4", "space_group": "P2/c", "lattice_lengths_A": [4.818, 5.673, 5.089], "face": "(110)", "cells_in_the_ending": 1, "outer_planes_before_relaxing": "ScNbO₂, O₂ at 0.8 Å, O₂ at 2.0 Å, ScNbO₂ at 2.7 Å", "on_the_relaxed_bare_face": "each element's outermost atom lies at a depth of 0.0 Å for O, 0.7 Å for Sc and 0.7 Å for Nb", "note": "The lattice lengths are the unstrained crystal's, and the bare levels the strained film's.", "hse06_gap_eV": 5.14, "r2scan_rvv10_gap_without_spin_orbit_coupling_eV": 4.0, "spin_orbit_coupling_included": true, "bare_ionisation_energy_eV": 8.05, "bare_electron_affinity_eV": 2.92}, "fit": "2 cells of ScNbO₄(110) on 1 of Ca₂Ta₂O₇(110), with [1-10] along [1-10], in 76.7 Å² and 230 atoms; the film is strained by +2.4% and −1.2% in the plane and −0.4% along its normal", "values": {"valence_offset_eV": -1.34, "conduction_offset_eV": 0.09, "work_of_separation_J_per_m2": 1.16, "shortest_distance_across_A": 1.99, "interface_dipole_eV": 0.58, "alignment": "between types I and II, as the two conduction edges are nearly level"}, "standard_errors": {}, "definitions": {"valence_offset_eV": "The film's valence edge less the substrate's.", "conduction_offset_eV": "The film's conduction edge less the substrate's.", "work_of_separation_J_per_m2": "The energy to part the interface into two relaxed slabs, with the film still strained.", "shortest_distance_across_A": "The shortest distance between an atom of the substrate and one of the film.", "interface_dipole_eV": "How far joining raises the film's levels against the substrate's, from where a common vacuum level puts them."}, "search": ["the learned potential PET-MAD, with D3's dispersion, relaxed 32 placings, and has a work of separation of 1.17 J/m² for this one", "Ca₂Ta₂O₇ ends, before relaxing and in one cell of its face, in O₂, CaTa at 0.4 Å, O₂ at 0.8 Å, Ca₂Ta₂O₆ at 2.3 Å (the cut goes through a plane of O₄, and leaves it partly filled, with O₂)", "ScNbO₄ ends, before relaxing and in one cell of its face, in ScNbO₂, O₂ at 0.8 Å, O₂ at 2.0 Å, ScNbO₂ at 2.7 Å"], "other_endings": [], "bonding": "shortest distance across 1.99 Å (O–Ta, the film's atom first); contacts within 1.17 times their covalent radii and 0.7 Å of both atoms' shortest: O–Ta 2.6 per nm² at 1.99–2.29 Å, Sc–O 2.6 per nm² at 2.12–2.15 Å, Nb–O 2.6 per nm² at 2.12–2.24 Å, O–Ca 2.6 per nm² at 2.51–2.55 Å", "structure": {"cell_A": [[7.362, 0.0, 0.0], [0.0, 10.412, 0.0], [0.0, 0.0, 51.2]], "symbols": "O O Ca Ta O O Ca Ca Ta Ta O O O O O O O O O O Ca Ca Ta Ta O O O O Ca Ca Ta Ta O O O O O O O O O O Ca Ca Ta Ta O O O O Ca Ca Ta Ta O O O O O O O O O O Ca Ca Ta Ta O O O O Ca Ca Ta Ta O O O O O O O O O O Ca Ca Ta Ta O O O O Ca Ca Ta Ta O O O O O O O O Ca Ta O O O O Sc Nb O O O O Nb Sc O O O O Sc Nb O O O O Nb Sc O O O O Sc Nb O O O O Nb Sc O O O O Sc Nb O O O O Nb Sc O O O O Sc Nb O O O O Nb Sc O O O O Sc Nb O O O O Nb Sc O O O O Sc Nb O O O O Nb Sc O O O O Sc Nb O O O O Nb Sc O O O O Sc Nb O O O O Nb Sc O O O O Sc Nb O O O O Nb Sc O O", "substrate_atoms": 110, "positions_from_the_learned_potential_A": [[5.86, 2.85, 6.63], [1.5, 2.85, 6.63], [3.67, 3.96, 7.14], [7.36, 3.8, 7.13], [1.37, 5.4, 7.38], [6.0, 5.41, 7.38], [1.88, 1.3, 8.75], [5.48, 1.3, 8.75], [1.76, 6.42, 8.94], [5.6, 6.42, 8.94], [3.68, 2.78, 8.89], [7.36, 0.31, 9.08], [0.0, 7.27, 8.85], [3.68, 6.17, 8.54], [7.36, 3.28, 8.93], [3.68, 10.11, 8.88], [1.47, 5.22, 10.32], [2.26, 7.92, 10.09], [5.11, 7.92, 10.1], [5.89, 5.22, 10.32], [0.0, 9.18, 10.63], [3.68, 3.78, 10.86], [7.36, 3.82, 10.8], [3.68, 9.24, 10.5], [5.91, 2.67, 11.14], [5.1, 0.05, 11.16], [2.25, 0.04, 11.16], [1.45, 2.67, 11.15], [5.52, 6.51, 12.56], [1.84, 6.51, 12.56], [5.52, 1.3, 12.56], [1.84, 1.3, 12.56], [0.0, 7.81, 12.56], [3.68, 5.21, 12.56], [3.68, 2.01, 12.56], [0.0, 0.59, 12.56], [3.68, 8.4, 12.56], [0.0, 4.61, 12.56], [5.1, 0.0, 13.98], [5.94, 2.6, 13.98], [1.42, 2.6, 13.98], [2.26, 0.0, 13.98], [3.68, 3.9, 14.4], [0.0, 9.11, 14.4], [3.68, 9.11, 14.4], [0.0, 3.9, 14.4], [2.26, 7.81, 14.82], [1.42, 5.21, 14.82], [5.94, 5.21, 14.82], [5.1, 7.81, 14.82], [1.84, 1.3, 16.24], [5.52, 1.3, 16.24], [1.84, 6.51, 16.24], [5.52, 6.51, 16.24], [3.68, 2.6, 16.24], [0.0, 0.0, 16.24], [0.0, 7.21, 16.24], [3.68, 5.8, 16.24], [0.0, 3.2, 16.24], [3.68, 9.82, 16.24], [1.42, 5.21, 17.66], [2.26, 7.81, 17.66], [5.1, 7.81, 17.66], [5.94, 5.21, 17.66], [0.0, 9.11, 18.08], [3.68, 3.9, 18.08], [0.0, 3.9, 18.08], [3.68, 9.11, 18.08], [5.94, 2.6, 18.5], [5.1, 0.0, 18.5], [2.26, 0.0, 18.5], [1.42, 2.6, 18.5], [5.48, 6.61, 19.81], [1.86, 6.59, 19.79], [5.52, 1.27, 19.89], [1.85, 1.27, 19.9], [7.36, 7.86, 19.95], [3.67, 5.28, 19.8], [3.68, 2.05, 19.91], [0.01, 0.64, 19.88], [3.68, 8.44, 19.94], [0.01, 4.63, 19.9], [5.13, 10.41, 21.29], [5.96, 2.61, 21.35], [1.42, 2.63, 21.37], [2.27, 0.01, 21.3], [3.67, 3.92, 21.57], [0.0, 9.16, 21.88], [3.7, 9.25, 21.99], [7.35, 3.85, 21.69], [2.24, 7.96, 22.5], [1.51, 5.28, 21.93], [5.81, 5.27, 21.87], [5.08, 7.91, 22.48], [1.96, 1.33, 23.52], [5.5, 1.37, 23.48], [1.78, 6.36, 23.4], [5.57, 6.29, 23.39], [3.75, 2.79, 23.42], [0.03, 0.39, 23.25], [7.34, 7.09, 23.6], [3.66, 5.89, 23.52], [7.25, 3.94, 23.6], [3.74, 10.16, 23.57], [1.6, 5.54, 25.19], [5.66, 5.46, 25.13], [3.68, 3.76, 25.34], [7.34, 3.94, 25.62], [5.92, 2.73, 25.71], [1.43, 2.77, 25.32], [1.69, 4.38, 44.52], [5.63, 3.86, 44.57], [3.68, 4.2, 43.91], [0.0, 3.86, 43.83], [0.41, 2.14, 43.43], [4.25, 0.78, 43.32], [7.07, 4.79, 42.21], [3.37, 3.17, 42.21], [4.26, 1.46, 41.61], [0.55, 1.39, 41.57], [5.95, 2.26, 41.36], [2.36, 0.49, 41.34], [4.65, 5.03, 40.56], [1.07, 3.19, 40.53], [6.42, 4.01, 40.29], [2.72, 4.05, 40.3], [3.7, 2.42, 39.77], [0.04, 0.57, 39.66], [2.65, 4.81, 38.59], [6.35, 3.01, 38.49], [7.34, 1.37, 37.96], [3.64, 1.39, 37.97], [1.66, 2.19, 37.73], [5.43, 0.4, 37.71], [0.34, 4.95, 36.89], [4.1, 3.16, 36.86], [2.12, 3.96, 36.64], [5.78, 3.97, 36.64], [6.78, 2.34, 36.11], [3.12, 0.54, 36.02], [5.73, 4.76, 34.93], [2.08, 2.95, 34.83], [3.07, 1.32, 34.31], [6.73, 1.33, 34.31], [4.75, 2.14, 34.08], [1.15, 0.35, 34.05], [3.42, 4.89, 33.23], [7.19, 3.1, 33.21], [5.21, 3.91, 32.98], [1.51, 3.92, 32.98], [2.5, 2.28, 32.45], [6.2, 0.48, 32.36], [1.45, 4.75, 31.3], [5.12, 2.87, 31.18], [6.14, 1.22, 30.64], [2.44, 1.23, 30.66], [0.43, 2.09, 30.45], [4.22, 0.25, 30.39], [6.43, 4.84, 29.61], [2.84, 2.99, 29.54], [0.87, 3.92, 29.45], [4.52, 3.81, 29.4], [5.51, 2.16, 28.8], [1.87, 0.46, 28.74], [4.46, 4.43, 27.63], [0.7, 3.09, 27.61], [1.58, 1.48, 27.14], [5.41, 1.18, 27.07], [3.42, 1.56, 26.51], [0.1, 0.57, 26.59], [1.69, 9.59, 44.52], [5.63, 9.07, 44.57], [3.68, 9.41, 43.91], [0.0, 9.07, 43.83], [0.41, 7.35, 43.43], [4.25, 5.99, 43.32], [7.07, 10.0, 42.21], [3.37, 8.37, 42.21], [4.26, 6.67, 41.61], [0.55, 6.6, 41.57], [5.95, 7.47, 41.36], [2.36, 5.69, 41.34], [4.65, 10.23, 40.56], [1.07, 8.4, 40.53], [6.42, 9.21, 40.29], [2.72, 9.26, 40.3], [3.7, 7.62, 39.77], [0.04, 5.77, 39.66], [2.65, 10.02, 38.59], [6.35, 8.22, 38.49], [7.34, 6.58, 37.96], [3.64, 6.59, 37.97], [1.66, 7.4, 37.73], [5.43, 5.61, 37.71], [0.34, 10.16, 36.89], [4.1, 8.36, 36.86], [2.12, 9.17, 36.64], [5.78, 9.18, 36.64], [6.78, 7.55, 36.11], [3.12, 5.74, 36.02], [5.73, 9.96, 34.93], [2.08, 8.16, 34.83], [3.07, 6.52, 34.31], [6.73, 6.54, 34.31], [4.75, 7.34, 34.08], [1.15, 5.55, 34.05], [3.42, 10.1, 33.23], [7.19, 8.3, 33.21], [5.21, 9.11, 32.98], [1.51, 9.12, 32.98], [2.5, 7.49, 32.45], [6.2, 5.69, 32.36], [1.45, 9.88, 31.26], [5.14, 8.08, 31.18], [6.15, 6.49, 30.66], [2.46, 6.52, 30.65], [0.46, 7.3, 30.39], [4.2, 5.46, 30.42], [6.52, 10.03, 29.57], [2.9, 8.23, 29.49], [0.96, 9.07, 29.26], [4.6, 9.05, 29.26], [5.56, 7.38, 28.77], [1.96, 5.6, 28.76], [4.67, 9.77, 27.6], [0.95, 8.07, 27.45], [1.71, 6.46, 27.11], [5.33, 6.16, 27.15], [3.47, 6.8, 26.63], [7.29, 5.4, 26.98]], "relaxed_positions_A": [[5.86, 2.85, 6.63], [1.5, 2.85, 6.63], [3.67, 3.96, 7.14], [7.36, 3.8, 7.13], [1.37, 5.4, 7.38], [6.0, 5.41, 7.38], [1.88, 1.3, 8.75], [5.48, 1.3, 8.75], [1.76, 6.42, 8.94], [5.6, 6.42, 8.94], [3.68, 2.78, 8.89], [7.36, 0.31, 9.08], [0.0, 7.27, 8.85], [3.68, 6.17, 8.54], [7.36, 3.28, 8.93], [3.68, 10.11, 8.88], [1.47, 5.22, 10.32], [2.26, 7.92, 10.09], [5.11, 7.92, 10.1], [5.89, 5.22, 10.32], [0.0, 9.18, 10.63], [3.68, 3.78, 10.86], [7.36, 3.82, 10.8], [3.68, 9.24, 10.5], [5.91, 2.67, 11.14], [5.1, 0.05, 11.16], [2.25, 0.04, 11.16], [1.45, 2.67, 11.15], [5.52, 6.51, 12.56], [1.84, 6.51, 12.56], [5.52, 1.3, 12.56], [1.84, 1.3, 12.56], [0.0, 7.81, 12.56], [3.68, 5.21, 12.56], [3.68, 2.01, 12.56], [0.0, 0.59, 12.56], [3.68, 8.4, 12.56], [0.0, 4.61, 12.56], [5.1, 0.0, 13.98], [5.94, 2.6, 13.98], [1.42, 2.6, 13.98], [2.26, 0.0, 13.98], [3.68, 3.9, 14.4], [0.0, 9.11, 14.4], [3.68, 9.11, 14.4], [0.0, 3.9, 14.4], [2.26, 7.81, 14.82], [1.42, 5.21, 14.82], [5.94, 5.21, 14.82], [5.1, 7.81, 14.82], [1.84, 1.3, 16.24], [5.52, 1.3, 16.24], [1.84, 6.51, 16.24], [5.52, 6.51, 16.24], [3.68, 2.6, 16.24], [0.0, 0.0, 16.24], [0.0, 7.21, 16.24], [3.68, 5.8, 16.24], [0.0, 3.2, 16.24], [3.68, 9.82, 16.24], [1.42, 5.21, 17.66], [2.26, 7.81, 17.66], [5.1, 7.81, 17.66], [5.94, 5.21, 17.66], [0.0, 9.11, 18.08], [3.68, 3.9, 18.08], [0.0, 3.9, 18.08], [3.68, 9.11, 18.08], [5.94, 2.6, 18.5], [5.1, 0.0, 18.5], [2.26, 0.0, 18.5], [1.42, 2.6, 18.5], [5.47, 6.61, 19.8], [1.86, 6.59, 19.79], [5.52, 1.27, 19.89], [1.85, 1.27, 19.9], [7.36, 7.86, 19.95], [3.67, 5.28, 19.8], [3.68, 2.03, 19.92], [0.0, 0.63, 19.88], [3.68, 8.45, 19.94], [0.01, 4.62, 19.9], [5.14, 10.41, 21.3], [5.96, 2.61, 21.35], [1.42, 2.63, 21.36], [2.27, 0.01, 21.3], [3.67, 3.92, 21.57], [0.01, 9.16, 21.88], [3.7, 9.26, 22.0], [7.35, 3.85, 21.7], [2.26, 7.95, 22.5], [1.5, 5.28, 21.94], [5.81, 5.27, 21.86], [5.07, 7.9, 22.48], [1.96, 1.32, 23.52], [5.51, 1.36, 23.48], [1.79, 6.36, 23.4], [5.57, 6.29, 23.38], [3.75, 2.78, 23.43], [0.04, 0.4, 23.25], [7.34, 7.08, 23.58], [3.66, 5.85, 23.5], [7.25, 3.95, 23.61], [3.74, 10.15, 23.58], [1.6, 5.55, 25.2], [5.66, 5.47, 25.13], [3.68, 3.76, 25.32], [7.34, 3.94, 25.63], [5.91, 2.74, 25.72], [1.44, 2.78, 25.33], [1.69, 4.39, 44.53], [5.63, 3.87, 44.58], [3.67, 4.21, 43.92], [0.0, 3.87, 43.83], [0.41, 2.15, 43.43], [4.25, 0.79, 43.33], [7.07, 4.8, 42.22], [3.37, 3.18, 42.22], [4.26, 1.47, 41.62], [0.54, 1.4, 41.58], [5.95, 2.27, 41.37], [2.36, 0.5, 41.35], [4.65, 5.03, 40.57], [1.07, 3.2, 40.54], [6.41, 4.02, 40.3], [2.72, 4.06, 40.31], [3.69, 2.43, 39.78], [0.03, 0.58, 39.66], [2.65, 4.82, 38.6], [6.35, 3.02, 38.5], [7.34, 1.38, 37.97], [3.64, 1.4, 37.97], [1.66, 2.2, 37.74], [5.43, 0.41, 37.71], [0.33, 4.96, 36.9], [4.1, 3.17, 36.87], [2.12, 3.97, 36.64], [5.78, 3.98, 36.65], [6.77, 2.35, 36.12], [3.12, 0.55, 36.02], [5.73, 4.76, 34.94], [2.07, 2.96, 34.84], [3.06, 1.33, 34.31], [6.73, 1.34, 34.32], [4.75, 2.15, 34.08], [1.15, 0.35, 34.06], [3.42, 4.9, 33.24], [7.18, 3.11, 33.22], [5.2, 3.91, 32.99], [1.5, 3.92, 32.99], [2.5, 2.29, 32.46], [6.2, 0.49, 32.37], [1.45, 4.76, 31.31], [5.12, 2.88, 31.19], [6.13, 1.23, 30.64], [2.43, 1.24, 30.66], [0.42, 2.1, 30.46], [4.22, 0.26, 30.4], [6.44, 4.83, 29.62], [2.84, 2.99, 29.54], [0.88, 3.93, 29.45], [4.52, 3.83, 29.4], [5.5, 2.16, 28.81], [1.87, 0.46, 28.74], [4.47, 4.46, 27.64], [0.69, 3.07, 27.62], [1.59, 1.47, 27.14], [5.41, 1.18, 27.07], [3.42, 1.57, 26.52], [0.11, 0.56, 26.58], [1.69, 9.6, 44.53], [5.63, 9.08, 44.58], [3.67, 9.42, 43.92], [0.0, 9.08, 43.83], [0.41, 7.36, 43.43], [4.25, 6.0, 43.33], [7.07, 10.01, 42.22], [3.37, 8.38, 42.22], [4.26, 6.68, 41.62], [0.54, 6.61, 41.58], [5.95, 7.47, 41.37], [2.36, 5.7, 41.35], [4.65, 10.24, 40.57], [1.07, 8.41, 40.54], [6.41, 9.22, 40.3], [2.72, 9.26, 40.31], [3.69, 7.63, 39.78], [0.03, 5.78, 39.66], [2.65, 10.03, 38.6], [6.35, 8.22, 38.5], [7.34, 6.59, 37.97], [3.64, 6.6, 37.97], [1.66, 7.41, 37.74], [5.43, 5.62, 37.71], [0.33, 10.17, 36.9], [4.1, 8.37, 36.87], [2.12, 9.18, 36.64], [5.78, 9.19, 36.65], [6.77, 7.56, 36.12], [3.12, 5.75, 36.02], [5.73, 9.97, 34.94], [2.07, 8.17, 34.84], [3.06, 6.53, 34.31], [6.73, 6.54, 34.32], [4.75, 7.35, 34.08], [1.15, 5.56, 34.06], [3.42, 10.11, 33.24], [7.18, 8.31, 33.22], [5.2, 9.12, 32.99], [1.5, 9.13, 32.99], [2.5, 7.5, 32.46], [6.2, 5.69, 32.37], [1.45, 9.89, 31.27], [5.14, 8.09, 31.19], [6.14, 6.49, 30.66], [2.46, 6.53, 30.66], [0.45, 7.3, 30.4], [4.19, 5.47, 30.43], [6.52, 10.03, 29.59], [2.89, 8.23, 29.5], [0.95, 9.08, 29.26], [4.6, 9.06, 29.28], [5.55, 7.37, 28.79], [1.95, 5.6, 28.76], [4.67, 9.77, 27.61], [0.93, 8.07, 27.45], [1.71, 6.47, 27.11], [5.33, 6.19, 27.13], [3.47, 6.83, 26.62], [7.29, 5.39, 26.99]], "largest_force_eV_per_A": 0.076}, "notes_on_the_results": {"warnings": ["Ca₂Ta₂O₇'s bare levels, and so the dipole, are those of its partly filled plane, and may be far from a real surface's. So may the line-up, where the crystals hardly bond."]}, "run_times": ["structure search with the learned potential PET-MAD and D3 (230 atoms): 638 s on 16 vCPUs (AMD EPYC).", "r²SCAN+rVV10 potentials and edges of a bulk crystal in our DFT code, 2 runs (12 to 22 atoms): 5 to 8 s each on 16 vCPUs (AMD EPYC).", "HSE06 band edges of a bulk crystal in our DFT code (22 atoms): 15 s on 60 vCPUs (Intel Xeon).", "HSE06 band edges of a bulk crystal in our DFT code (12 atoms): 7 s on 16 vCPUs (AMD EPYC).", "r²SCAN+rVV10 relaxation of a slab in our DFT code, 3 runs (110 to 230 atoms): 81 to 518 s each on 16 vCPUs (Intel Xeon).", "r²SCAN+rVV10 single point of a slab in our DFT code, 3 runs (110 to 230 atoms): 59 to 516 s each on 16 vCPUs (Intel Xeon)."]}